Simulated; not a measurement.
{"series": "Paramagnetic pairs with N on a site of O in hexagonal La₂O₃, at the charge +2", "what_changes": "its partner (a small v is a vacancy)", "about": "These values are gathered from the members' own records, and the series may have further members that aren't given here. A pair of members is compared in the methods that have both. The methods disagree on it if two put it in opposite orders, each by more than any stated margin, and it's otherwise too close to tell if one is within that margin. Signs are counted likewise. A percentage is null where the mean size is within the margin. Agreement between methods doesn't show that they're right.", "quantities": [{"quantity": "the principal hyperfine coupling of ¹³⁹La, for the shell and along the axis where it's largest in HSE06, in MHz", "methods_and_checks": ["These are calculated by DFT in VASP, in HSE06, a dielectric-dependent PBE0, r²SCAN and PBEsol, all at HSE06's static structure, with no spin–orbit coupling. Even in the hybrids, a small isotropic part can be off by tens of per cent or more for that reason, as each record's tests on radicals show. Each cell has one k-point. For the same spin density a coupling goes as 1/S. Against measured couplings, HSE06's median error in size was 7% for nuclei other than transition-metal guests' own, which passed our check, and 39% for those, which missed it: d³ and d⁵ ions were too small, and the d⁷ and d⁸ ions of Co, Ni and Cu too large."], "members": [{"member": "Al_La, S = 1/2", "note": "on site 2 of O's 2 kinds (4 La at a mean 2.39 Å in the crystal)", "HSE06": -23.6, "DD-PBE0": -23.2, "r²SCAN": -20.2, "PBEsol": -17.7}, {"member": "N_O, S = 1", "note": "on site 1 of O's 2 kinds (6 La at a mean 2.73 Å in the crystal) and site 2 of O's 2 kinds (4 La at a mean 2.39 Å in the crystal)", "HSE06": 50.1, "DD-PBE0": 50.0, "r²SCAN": 54.3}]}, {"quantity": "the principal hyperfine coupling of ¹⁷O, for the shell and along the axis where it's largest in HSE06, in MHz", "methods_and_checks": ["These are calculated by DFT in VASP, in HSE06, a dielectric-dependent PBE0, r²SCAN and PBEsol, all at HSE06's static structure, with no spin–orbit coupling. Even in the hybrids, a small isotropic part can be off by tens of per cent or more for that reason, as each record's tests on radicals show. Each cell has one k-point. For the same spin density a coupling goes as 1/S. Against measured couplings, HSE06's median error in size was 7% for nuclei other than transition-metal guests' own, which passed our check, and 39% for those, which missed it: d³ and d⁵ ions were too small, and the d⁷ and d⁸ ions of Co, Ni and Cu too large."], "members": [{"member": "Al_La, S = 1/2", "note": "on site 2 of O's 2 kinds (4 La at a mean 2.39 Å in the crystal)", "HSE06": -114.0, "DD-PBE0": -112.0, "r²SCAN": -125.0, "PBEsol": -97.7}, {"member": "N_O, S = 1", "note": "on site 1 of O's 2 kinds (6 La at a mean 2.73 Å in the crystal) and site 2 of O's 2 kinds (4 La at a mean 2.39 Å in the crystal)", "HSE06": -2.88, "DD-PBE0": -2.87, "r²SCAN": -3.4, "PBEsol": -2.85}], "agreement": {"margin": 1.0, "all methods": {"on_each_member's_sign": {"agree": 2, "disagree": 0}, "on_each_pair's_order": {"agree": 1, "disagree": 0}}, "DD-PBE0 against HSE06": {"on_each_member's_sign": {"agree": 2, "disagree": 0}, "on_each_pair's_order": {"agree": 1, "disagree": 0}, "mean_difference": 1.0, "mean_absolute_difference_as_percent_of_the_mean_size": 1.7, "mean_absolute_difference_in_changes_between_members_as_percent_of_their_mean_size": 1.8}, "r²SCAN against HSE06": {"on_each_member's_sign": {"agree": 2, "disagree": 0}, "on_each_pair's_order": {"agree": 1, "disagree": 0}, "mean_difference": -5.76, "mean_absolute_difference_as_percent_of_the_mean_size": 9.9, "mean_absolute_difference_in_changes_between_members_as_percent_of_their_mean_size": 9.4}, "PBEsol against HSE06": {"on_each_member's_sign": {"agree": 2, "disagree": 0}, "on_each_pair's_order": {"agree": 1, "disagree": 0}, "mean_difference": 8.16, "mean_absolute_difference_as_percent_of_the_mean_size": 14.0, "mean_absolute_difference_in_changes_between_members_as_percent_of_their_mean_size": 14.6}}}]}